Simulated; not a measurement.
{"subject": "a clean grain boundary", "material": "TaN (WC type)", "boundary": "(11-23) twin boundary", "method": "Plane-wave PAW DFT in our DFT code, at 0 K, without vibrations or spin–orbit coupling, with r²SCAN from a ferromagnetic start, as it made the boundary magnetic. The cell is a periodic bicrystal of 64 atoms, with two equivalent boundaries about 14 Å apart. r²SCAN relaxed its atoms (to 0.01 eV/Å, from a shaken start in place of the program's test for saddles) and its third vector, with the other two held at r²SCAN's bulk lattice. The boundary's energy is the bicrystal's excess over the perfect crystal, on the same k-points in the plane. The work of separation is the energy to part one boundary into two faces in the same repeat, so it has no plastic work and no larger reconstruction. The faces are as the cut leaves them, and may keep part of the boundary. r²SCAN relaxed the faces on a coarser mesh, and their energy is on the bicrystal's. The values in PBEsol and RPBE are single points on r²SCAN's structures, scaled evenly to each method's own bulk volume. The bicrystal's mesh has 126 k-points, a Gaussian smearing of 0.15 eV is extrapolated to none, and the smooth cutoff's middle is 510 eV in r²SCAN, 480 eV in PBEsol and 480 eV in RPBE. The search for lower electronic states was on for these energies.", "search": "Potentials only proposed the structures. 4,284 trials, many with annealing, varied the grains' slide and the boundary's number of atoms, in repeats of up to 2 coincidence cells, at the crystal's own composition. Most ran on the learned potential NEP89, and the learned potential PET-MAD ranked the best. The first two searches, which were independent, did not end on the same energy. r²SCAN relaxed 4 candidates, and this is the lowest that ended soundly, or the simplest within 0.003 J/m² plus 0.7% of it. The cut is the weakest that the potential found among 37 flat and wavy ones, with the two weakest compared in r²SCAN.", "lab_check": "Our energies of conducting compounds' boundaries have no lab check, as we found no usable measurement.", "our_tests": "These are of samples from all our crystals. Of 62 boundaries searched again, about three times as long and from other seeds, 4 fell by 3 to 5% in energy and no other by over 1%. In 30, grains 1.7 times as thick changed the energy by 1.3% on average (at most 6.5%), and the excess volume by 0.03 Å (10% of its mean). Relaxing 13 again, with no symmetry and the program's own tolerances and test for saddles, left 12 within 0.5%, while one grain of the other transformed. On six, VASP's r²SCAN was within 3% of our DFT code's in the work of separation, and in the energy within 4%, or 0.003 J/m² for a twin of 0.02.", "doubts": ["Its work of separation is an upper bound, as a larger repeat or a further search may find a weaker cut.", "In r²SCAN and RPBE the bicrystal is spin-polarised."], "geometry": {"relation": "The upper grain is the lower one turned by 180° about the boundary's normal.", "disorientation_deg": 87, "lower_grain's_directions": {"x": "[1-100]", "y": "[11-2-2]"}, "r²SCAN_lattice_constants_A": [2.937, 2.937, 2.885], "in_series": ["twins by 180° on planes through [1-100], at 66° (twice the plane's angle to (0001))", "twins by 180° about the boundary's normal"]}, "boundary_energy_J_m2": {"r²SCAN": 2.847, "PBEsol": 2.996, "RPBE": 2.358}, "work_of_separation_J_m2": {"r²SCAN": 3.9, "PBEsol": 4.08, "RPBE": 3.12}, "agreement": "The methods agree on the sign of the boundary's energy, and span 22% of r²SCAN's value. The methods agree on the sign of the work of separation, and span 25% of r²SCAN's value.", "r²SCAN_plain_faces": {"about": "r²SCAN relaxed the perfect crystal's slab, 14 Å thick or more and in its smallest repeat, at the flat cut on this plane that the potential found weakest. Where the grains' planes differ, it's the mean of their two slabs. The work to those faces is the work of that cleaving less the boundary's energy.", "work_of_cleaving_the_perfect_crystal_J_m2": 6.72, "work_of_separation_to_those_faces_J_m2": 3.88}, "r²SCAN_form": {"about": "A bond joins unlike atoms within 2.78 Å, so any between like atoms go uncounted. An atom is disturbed if its nearest shells, of twelve or more atoms, lie, as a root mean square, over a tenth of the shortest bond from their places in either grain. A hole's radius is the distance from its middle to the nearest nucleus. Counts are for one boundary.", "excess_volume_A3_per_A2": 0.75, "repeat_in_coincidence_cells": 1, "repeat's_area_A2": 26.8, "the_boundary's_plane_is": "no mirror or glide plane", "disturbed_atoms_per_nm2": 52.3, "net_bonds_missing_per_nm2": 26.1, "bonds_cut_in_separation_per_nm2": 26.1, "shortest_distances_A": {"bicrystal": {"N–N": 2.62, "N–Ta": 1.95, "Ta–Ta": 2.83}, "bulk": {"N–N": 2.88, "N–Ta": 2.23, "Ta–Ta": 2.88}}, "roomiest_hole's_radius_A": {"bicrystal": 2.34, "bulk": 1.84}}, "r²SCAN_sites": {"about": "The 12 most disturbed of the boundary's unlike sites, and then the bulk's.", "columns": ["element", "height_over_the_boundary_A", "in_each_repeat", "bonds", "shortest_bond_A", "mean_bond_A", "voronoi_volume_A3", "bader_charge_e", "moment_muB"], "rows": [["Ta", -0.2, 1, 4, 1.95, 2.08, 13.7, 1.86, 0.05], ["N", -0.14, 1, 5, 2.01, 2.25, 12.3, -1.65, 0.01], ["Ta", 0.97, 1, 4, 2.01, 2.22, 14.1, 1.25, 0.25], ["N", -1.14, 1, 4, 1.95, 2.08, 12.8, -1.59, 0.01], ["N", 1.56, 1, 5, 2.02, 2.15, 11.6, -1.7, 0.01], ["Ta", -1.3, 1, 5, 2.06, 2.21, 12.8, 1.54, 0.25], ["Ta", 1.71, 1, 5, 2.16, 2.26, 13.0, 1.57, 0.0], ["N", -1.9, 1, 5, 2.05, 2.15, 11.2, -1.69, 0.01], ["Ta", -2.06, 1, 6, 2.11, 2.26, 11.7, 1.73, 0.01], ["N", 2.29, 1, 5, 2.14, 2.21, 12.4, -1.64, 0.02], ["N", -2.66, 1, 5, 2.14, 2.21, 11.9, -1.63, 0.02], ["Ta", 2.6, 1, 5, 2.17, 2.22, 12.5, 1.41, 0.0], ["Ta", "bulk", null, 6, 2.23, 2.23, 10.8, 1.66, 0.0], ["N", "bulk", null, 6, 2.23, 2.23, 10.8, -1.66, 0.0]]}, "r²SCAN_other_forms": [{"repeat_in_coincidence_cells": 1, "boundary_energy_J_m2": 3.113, "excess_volume_A3_per_A2": 0.96}, {"repeat_in_coincidence_cells": 2, "boundary_energy_J_m2": 3.223, "excess_volume_A3_per_A2": 0.85}], "r²SCAN_structure": {"about": "The relaxed bicrystal, in Cartesian Å. One boundary lies at z = 13.62, and the other at about 0.", "cell": [[5.086, 0.0, 0.0], [-2.543, 5.265, 0.0], [0.0, 0.0, 27.238]], "atoms": ["Ta -0.41 4.51 0.97", "N 0.28 2.39 1.56", "Ta 4.64 0.36 1.71", "N 2.93 3.70 2.29", "Ta 2.05 1.68 2.60", "N 0.34 4.91 3.01", "Ta -0.51 2.90 3.40", "N 0.35 0.87 3.79", "Ta 2.05 4.15 4.20", "N 2.90 2.12 4.62", "Ta 2.05 0.11 5.01", "N 0.35 3.35 5.42", "Ta -0.49 1.33 5.82", "N -2.19 4.58 6.22", "Ta 2.05 2.57 6.62", "N 2.90 0.55 7.03", "Ta -0.49 3.80 7.43", "N 0.36 1.78 7.83", "Ta 2.05 5.02 8.23", "N 2.90 3.01 8.63", "Ta 2.06 0.98 9.05", "N 0.35 4.26 9.45", "Ta -0.50 2.23 9.84", "N 0.34 0.22 10.24", "Ta 2.05 3.44 10.63", "N 2.94 1.44 10.96", "Ta -0.50 4.78 11.56", "N 0.28 2.76 11.72", "Ta 4.68 0.72 12.32", "N 2.88 3.95 12.48", "Ta 1.34 3.21 13.42", "N 1.28 0.91 13.48", "Ta 2.95 0.75 14.59", "N 2.27 2.88 15.18", "Ta -2.09 4.91 15.33", "N -0.39 1.57 15.91", "Ta 0.50 3.59 16.22", "N 2.21 0.35 16.63", "Ta 3.05 2.37 17.02", "N 2.19 4.39 17.41", "Ta 0.49 1.12 17.82", "N -0.36 3.14 18.24", "Ta 0.49 5.16 18.63", "N 2.19 1.92 19.04", "Ta 3.03 3.93 19.44", "N 4.73 0.68 19.84", "Ta 0.49 2.70 20.24", "N -0.35 4.71 20.64", "Ta 3.03 1.47 21.05", "N 2.19 3.48 21.45", "Ta 0.49 0.24 21.85", "N -0.36 2.26 22.25", "Ta 0.48 4.28 22.67", "N 2.20 1.00 23.07", "Ta 3.04 3.03 23.46", "N 2.20 5.04 23.86", "Ta 0.49 1.83 24.24", "N -0.40 3.83 24.57", "Ta 3.04 0.49 25.18", "N 2.26 2.50 25.34", "Ta -2.14 4.55 25.94", "N -0.33 1.32 26.10", "Ta 1.21 2.06 27.04", "N 1.26 4.36 27.10"]}, "notes_on_the_results": {"doubts": ["In r²SCAN, PBEsol and RPBE the cleaved cell is spin-polarised."]}, "run_times": ["search for the boundary's low forms, on the learned potential NEP89 (in LAMMPS) and the learned potential PET-MAD, 4 runs: 803 to 1,165 s each on 16 vCPUs (AMD EPYC, Intel Xeon).", "r²SCAN relaxation of the bulk, in our DFT code (2 atoms): 33 s on 16 vCPUs (AMD EPYC).", "r²SCAN relaxation of one form of the boundary, with single points of it and of the perfect crystal, in our DFT code, 7 runs (60 to 120 atoms): 834 to 3,902 s each on 16 vCPUs (AMD EPYC, AMD EPYC 9755, Intel Xeon).", "r²SCAN single points of the bicrystal and the perfect crystal, in our DFT code (64 atoms): 3,196 s on 16 vCPUs (AMD EPYC).", "search for the weakest cut, on the learned potential PET-MAD, 2 runs (64 atoms): 91 to 98 s each on 16 vCPUs (AMD EPYC).", "r²SCAN relaxation and single point of the cleaved cell, in our DFT code, in which at least one calculation stopped for want of memory, 2 runs (64 atoms): 6,312 to 7,974 s each on 16 vCPUs (AMD EPYC 9755, Intel Xeon 6975P-C).", "r²SCAN relaxation and single point of the cleaved cell, in our DFT code, 2 runs (64 atoms): 3,097 to 5,050 s each on 32 vCPUs (Intel Xeon).", "r²SCAN relaxation of one form of the boundary, with single points of it and of the perfect crystal, in our DFT code (120 atoms): 4,929 s on 32 vCPUs (AMD EPYC 9755).", "r²SCAN single points of the bicrystal and the perfect crystal, in our DFT code, 3 runs (60 to 120 atoms): 51 to 171 s each on one H100.", "r²SCAN relaxation and single point of the cleaved cell, in our DFT code, 2 runs (36 to 64 atoms): 50 to 75 s each on one H100.", "PBEsol relaxation of the bulk, in our DFT code (2 atoms): 27 s on 16 vCPUs (AMD EPYC).", "PBEsol single points of the bicrystal and the perfect crystal, in our DFT code (64 atoms): 72 s on one H100.", "PBEsol single point of the cleaved cell, in our DFT code (64 atoms): 53 s on one H100.", "RPBE relaxation of the bulk, in our DFT code (2 atoms): 26 s on 16 vCPUs (AMD EPYC).", "RPBE single points of the bicrystal and the perfect crystal, in our DFT code (64 atoms): 62 s on one H100.", "RPBE single point of the cleaved cell, in our DFT code (64 atoms): 64 s on one H100.", "search for the perfect crystal's weakest flat cut, on the learned potential PET-MAD (36 atoms): 29 s on 8 vCPUs (AMD EPYC)."]}